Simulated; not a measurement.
{"formula": "CaInBi", "space_group": "Cmcm", "property": "plasma frequency and Fermi velocity", "method": {"name": "r²SCAN+rVV10", "program": "The DFT code and BoltzTraP2 26.3.1", "known_error": "In our tests on 28 metals, its plasma frequencies missed the measured ones by 13% in the median and were mostly too high, most of all in the magnets Fe and FeSn, at 1.7 and 2.6 times the measured."}, "notes": ["BoltzTraP2 interpolated the bands from 1283 irreducible k-points. The sums over the Fermi surface are at 300 K, without spin–orbit coupling. The plasma frequency is Drude's, unscreened. All electrons are taken to have one mean free path λ, which isn't calculated. Correlations that make electrons heavier are left out."], "caution": "Some of these results are doubtful; see the notes after them.", "values": {"plasma_frequency_eV": 1.17, "rms_fermi_velocity_1e5_m_per_s": 5.33, "resistivity_times_mean_free_path_1e-16_ohm_m2": 204, "lowest_plasma_frequency_eV": 0.77, "highest_plasma_frequency_eV": 1.64, "resistivity_times_mean_free_path_along_best_axis_1e-16_ohm_m2": 108, "resistivity_times_mean_free_path_along_worst_axis_1e-16_ohm_m2": 429}, "structure": {"cell": {"a": 4.358, "b": 17.649, "c": 5.011}, "sites": [["Ca", "4c", 0, 0.1645, 0.25], ["In", "4c", 0, 0.9637, 0.25], ["Bi", "4c", 0, 0.3477, 0.25]], "relaxed_in": "r²SCAN+rVV10", "starting_structure": "a guess, made by putting other elements into another crystal's structure, and relaxing or resizing it with learned potentials"}, "ground_state": {"method": "r²SCAN+rVV10", "program": "dft", "energy_above_hull_meV_per_atom": 0, "magnetic_order": "none"}, "notes_on_the_results": {"notes": ["The plasma frequency is 1.64 eV along c, 0.90 along b and 0.77 along a, with a root mean square of 1.17. On their own k-mesh, these sums have 0.059 states per eV and atom at the Fermi level.", "The resistivity times λ is 108 × 10⁻¹⁶ Ω m² along c, 319 along b and 429 along a, with a harmonic mean of 204.", "In this method it has few carriers, whose number rests on a slight overlap of the bands, so these figures are only rough.", "The remaining notes are on the crystal's structure and ground state.", "Spin–orbit coupling takes the ground state's density of states at the Fermi level from 0.06 to 0.08 per eV per atom."]}, "run_times": {"this_property": ["r²SCAN+rVV10 single point with band energies, 7 runs (6 atoms, 216 k-points): from 7 s (bands at 96 k-points) to 26 s (bands at 1,283 k-points) on 16 vCPUs (AMD EPYC), summing to 83 s.", "BoltzTraP2, band interpolation and Boltzmann transport, 4 runs (6 atoms): from 3 s (3 bands, 96 irreducible k-points) to 10 s (4 bands, 1,283 irreducible k-points) on 4 vCPUs (Intel Xeon), summing to 20 s.", "Together these used 23 vCPU-minutes."]}}